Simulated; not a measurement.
{"material": "Fm-3m MnS(100) on P-42₁m BaSe₃(001)", "family": "junctions of semiconductors and insulators", "design": {"substrate": "BaSe3", "film": "MnS", "fit": 1}, "method": "One abrupt interface between two stoichiometric slabs in vacuum, at 0 K, with the film strained to the substrate. Indices are on the axes of each space group's standard setting. Each crystal was relaxed beforehand in r²SCAN+rVV10 in VASP. The learned potential PET-MAD ranked its faces and endings, and with D3 chose the arrangement, and but for magnetic metals and some other magnets set the film's thinning and inner displacements and each slab's far face, which DFT holds as they are. r²SCAN+rVV10 in our DFT code (PAW, 480 eV, dipole correction) relaxed up to 6 Å on each side of the interface, and the same atoms of each slab alone, for up to three pairs of endings. The values are those of the pair with the highest work of separation less the cost of its two cuts, which is the potential's less what the bare slabs gain in DFT. Band edges are those of the unstrained bulk crystals in HSE06, plus any spin–orbit shift from r²SCAN in VASP, lined up by the atoms' potentials in each slab's middle, and followed to the interface along any field there.", "check_against_measurements": {"summary": "The valence offsets were compared with published measurements on 103 pairs, whatever face was measured, and the conduction offsets on 40, many of them derived from measured gaps. They were 0.91 and 0.93 eV off (root mean square). Half of the valence offsets were within 0.38 eV, but 19 missed by over 1 eV, and the worst by 3.9 eV. Sorted afterwards, those with a face that is said to be made neutral by a partly filled plane, or with a warning of a field, did no better than predicting no change, and those with a gap of over 6 eV were about 1.2 eV off. The work and the dipole are unchecked. About a fifth of the library was added after this comparison: most of its magnets, ordered alloys and semimetals, every crystal of over 24 atoms, and those with Pr, Nd or a noble gas.", "properties": {"valence offset": {"bar": "missed, with a mean error in a change of 0.92 eV, against a bar of 0.35 and 1.76 for predicting no change", "least_change_taken_as_resolved": "0.95 eV"}, "conduction offset": {"bar": "missed, with a mean error in a change of 0.70 eV, against a bar of 0.35 and 1.42 for predicting no change", "least_change_taken_as_resolved": "0.95 eV"}}}, "known_limit": "Our DFT code often warns that a k-mesh, which is shifted off Γ, lacks the crystal's symmetry. For 107 bulk crystals with that warning, the HSE06 gaps were within 0.1 eV of VASP's. Its effect on the slabs is untested.", "warnings": ["HSE06 can miss a magnet's gap by over 1 eV. It makes those of iron(III)'s and chromium(III)'s oxides too wide, and those of manganese(II)'s compounds too narrow.", "Nothing tests how far the two crystals would react in time, or whether this interface could be grown. Other faces, endings or oxygen contents can give very different values."], "caution": "Some of these results are doubtful; see the notes after them.", "substrate": {"formula": "BaSe3", "space_group": "P-42_1m", "lattice_lengths_A": [7.308, 7.308, 4.229], "face": "(001)", "cells_in_the_ending": 1, "outer_planes_before_relaxing": "Se₂, Se at 1.3 Å, Ba₂ at 2.1 Å, Se at 2.8 Å (the cut goes through a plane of Se₄, and leaves it partly filled, with Se₂)", "on_the_relaxed_bare_face": "each element's outermost atom lies at a depth of 0.0 Å for Se and 1.9 Å for Ba", "hse06_gap_eV": 1.86, "r2scan_rvv10_gap_without_spin_orbit_coupling_eV": 1.33, "spin_orbit_coupling_included": true, "bare_ionisation_energy_eV": 6.42, "bare_electron_affinity_eV": 4.56}, "film": {"formula": "MnS", "space_group": "Fm-3m", "lattice_lengths_A": [5.145, 5.145, 5.145], "face": "(100)", "cells_in_the_ending": 1, "outer_planes_before_relaxing": "Mn₂S₂, Mn₂S₂ at 2.6 Å", "on_the_relaxed_bare_face": "each element's outermost atom lies at a depth of 0.0 Å for S and 0.2 Å for Mn", "space_group_note": "The group is that without the spins. The cell was relaxed in a magnetic order of lower symmetry.", "note": "The lattice lengths are the unstrained crystal's, and the bare levels the strained film's.", "hse06_gap_eV": 2.82, "r2scan_rvv10_gap_without_spin_orbit_coupling_eV": 1.64, "spin_orbit_coupling_included": false, "bare_ionisation_energy_eV": 5.32, "bare_electron_affinity_eV": 2.5}, "fit": "2 cells of MnS(100) on 1 of BaSe₃(001), with [011] along [100], in 53.4 Å² and 104 atoms; the film is strained by +0.6% and +0.2% in the plane and +0.0% along its normal", "values": {"valence_offset_eV": 1.2, "conduction_offset_eV": 2.17, "work_of_separation_J_per_m2": 0.33, "shortest_distance_across_A": 2.83, "interface_dipole_eV": 0.1, "alignment": "staggered (type II), with the lower conduction edge in BaSe₃ and the higher valence edge in MnS"}, "standard_errors": {"valence_offset_eV": 0.2, "conduction_offset_eV": 0.2, "interface_dipole_eV": 0.2}, "definitions": {"valence_offset_eV": "The film's valence edge less the substrate's.", "conduction_offset_eV": "The film's conduction edge less the substrate's.", "work_of_separation_J_per_m2": "The energy to part the interface into two relaxed slabs, with the film still strained.", "shortest_distance_across_A": "The shortest distance between an atom of the substrate and one of the film.", "interface_dipole_eV": "How far joining raises the film's levels against the substrate's, from where a common vacuum level puts them.", "standard_errors": "Rough allowances for tied endings, a field in a slab, charge in r²SCAN's bands or a semimetal's gap on the k-mesh. They aren't statistical, and leave out the method's own error."}, "search": ["the learned potential PET-MAD, with D3's dispersion, relaxed 32 placings, and has a work of separation of 0.30 J/m² for this one", "BaSe₃ ends, before relaxing and in one cell of its face, in Se₂, Se at 1.3 Å, Ba₂ at 2.1 Å, Se at 2.8 Å (the cut goes through a plane of Se₄, and leaves it partly filled, with Se₂)", "MnS ends, before relaxing and in one cell of its face, in Mn₂S₂, Mn₂S₂ at 2.6 Å", "the potential has no spin, and was given Mg in place of Mn"], "other_endings": [], "bonding": "shortest distance across 2.83 Å (Mn–Se, the film's atom first); contacts within 1.17 times their covalent radii and 0.7 Å of both atoms' shortest: Mn–Se 3.7 per nm² at 2.83–2.85 Å", "magnetism": ["bulk MnS is antiferromagnetic, with 4.3 µB on Mn, which came lowest from 3 collinear starts in VASP's r²SCAN before it was relaxed, by 76 meV for each magnetic atom; longer and non-collinear orders weren't tried, and the real crystal's may differ", "in our DFT code's spheres, which differ from VASP's, its magnetic atoms nearest the interface have 4.2 to 4.3 µB on Mn, against 4.3 µB on Mn at the bare face; inside the slab they have 4.3 µB on Mn", "MnS's cells are counted as magnetic ones, and its slab's moments needn't cancel", "with spins started as in the bulk, the joined cell has 0.0 µB, and its parts 0.0"], "moments_of_the_structures_atoms_bohr_magnetons": [0.0, 0.0, 0.0, -0.0, -0.0, -0.0, -0.0, 0.0, -0.0, -0.0, -0.0, -0.0, -0.0, -0.0, 0.0, -0.0, -0.0, -0.0, -0.0, -0.0, -0.0, -0.0, -0.0, 0.0, -0.0, -0.0, -0.0, -0.0, -0.0, -0.0, -0.0, 0.0, -0.0, -0.0, -0.0, -0.0, -0.0, 0.0, 0.0, -0.0, 0.0, 0.0, 0.0, 0.0, -0.0, -0.0, 0.01, -0.0, 4.29, 0.02, -4.29, -0.02, 4.31, -0.01, -4.31, 0.01, 4.29, 0.0, -4.29, -0.0, 4.29, 0.0, -4.29, 0.0, 4.27, -0.0, -4.29, 0.0, 4.28, 0.0, -4.28, -0.01, 4.28, -0.02, -4.23, 0.01, 4.29, 0.02, -4.29, -0.02, 4.31, -0.01, -4.31, 0.01, 4.29, 0.0, -4.29, -0.0, 4.29, -0.0, -4.29, 0.0, 4.29, -0.0, -4.26, 0.0, 4.28, 0.01, -4.24, -0.0, 4.23, -0.02, -4.29, 0.02], "structure": {"cell_A": [[7.308, 0.0, 0.0], [0.0, 7.308, 0.0], [0.0, 0.0, 57.6]], "symbols": "Se Se Se Ba Ba Se Se Se Se Se Se Ba Ba Se Se Se Se Se Se Ba Ba Se Se Se Se Se Se Ba Ba Se Se Se Se Se Se Ba Ba Se Se Se Se Se Se Ba Ba Se Se Se Mn S Mn S Mn S Mn S Mn S Mn S Mn S Mn S Mn S Mn S Mn S Mn S Mn S Mn S Mn S Mn S Mn S Mn S Mn S Mn S Mn S Mn S Mn S Mn S Mn S Mn S Mn S Mn S", "substrate_atoms": 48, "positions_from_the_learned_potential_A": [[1.35, 5.03, 7.1], [5.94, 2.3, 7.09], [7.3, 3.66, 8.48], [7.31, 0.02, 9.01], [3.65, 3.67, 9.01], [3.66, 0.01, 9.86], [2.22, 1.44, 11.1], [5.09, 5.88, 11.09], [1.41, 5.07, 11.26], [5.89, 2.24, 11.27], [0.0, 3.65, 12.57], [0.0, 0.0, 13.29], [3.65, 3.65, 13.29], [3.65, 0.0, 14.02], [2.26, 1.4, 15.35], [5.05, 5.91, 15.35], [1.4, 5.05, 15.46], [5.91, 2.26, 15.46], [0.0, 3.65, 16.8], [0.0, 0.0, 17.52], [3.65, 3.65, 17.52], [3.65, 0.0, 18.24], [2.26, 1.4, 19.58], [5.05, 5.91, 19.58], [1.4, 5.05, 19.69], [5.91, 2.26, 19.69], [0.0, 3.65, 21.02], [0.0, 0.0, 21.75], [3.65, 3.65, 21.75], [3.65, 0.0, 22.47], [2.26, 1.4, 23.81], [5.05, 5.91, 23.81], [1.4, 5.05, 23.92], [5.91, 2.26, 23.92], [0.0, 3.65, 25.25], [0.0, 0.0, 25.98], [3.65, 3.65, 25.98], [3.66, 7.3, 26.71], [2.24, 1.4, 28.02], [5.07, 5.88, 28.02], [1.43, 5.08, 28.23], [5.88, 2.21, 28.21], [7.3, 3.63, 29.48], [0.01, 0.0, 30.24], [3.66, 3.64, 30.23], [3.68, 7.29, 30.89], [2.2, 1.46, 32.09], [5.16, 5.8, 32.09], [1.87, 5.49, 50.33], [0.04, 3.66, 50.51], [1.87, 1.84, 50.33], [0.04, 0.01, 50.51], [0.04, 3.67, 47.9], [1.87, 1.84, 47.82], [0.04, 0.01, 47.9], [1.87, 5.49, 47.81], [1.87, 1.84, 45.25], [0.04, 0.02, 45.25], [1.87, 5.5, 45.25], [0.04, 3.67, 45.25], [0.04, 7.31, 42.68], [1.87, 5.48, 42.68], [0.04, 3.65, 42.68], [1.87, 1.83, 42.68], [1.87, 5.46, 40.1], [0.04, 3.64, 40.1], [1.87, 1.81, 40.1], [0.04, 7.29, 40.1], [0.04, 3.64, 37.43], [1.86, 1.82, 37.52], [0.04, 7.29, 37.44], [1.86, 5.45, 37.55], [1.89, 1.78, 34.91], [0.04, 7.29, 34.87], [1.87, 5.47, 35.05], [0.04, 3.64, 34.75], [5.52, 5.49, 50.33], [3.7, 3.66, 50.51], [5.52, 1.84, 50.33], [3.7, 0.01, 50.51], [3.7, 3.67, 47.9], [5.52, 1.84, 47.82], [3.7, 0.01, 47.9], [5.52, 5.49, 47.81], [5.52, 1.84, 45.25], [3.7, 0.02, 45.25], [5.52, 5.5, 45.25], [3.7, 3.67, 45.25], [3.7, 7.31, 42.68], [5.52, 5.48, 42.68], [3.7, 3.65, 42.68], [5.52, 1.83, 42.68], [5.52, 5.46, 40.1], [3.7, 3.64, 40.1], [5.52, 1.81, 40.1], [3.7, 7.29, 40.1], [3.7, 3.64, 37.45], [5.54, 1.82, 37.55], [3.7, 7.29, 37.5], [5.54, 5.45, 37.52], [5.52, 1.81, 35.06], [3.7, 7.29, 35.0], [5.49, 5.49, 34.91], [3.69, 3.63, 34.87]], "relaxed_positions_A": [[1.35, 5.03, 7.1], [5.94, 2.3, 7.09], [7.3, 3.66, 8.48], [7.31, 0.02, 9.01], [3.65, 3.67, 9.01], [3.66, 0.01, 9.86], [2.22, 1.44, 11.1], [5.09, 5.88, 11.09], [1.41, 5.07, 11.26], [5.89, 2.24, 11.27], [0.0, 3.65, 12.57], [0.0, 0.0, 13.29], [3.65, 3.65, 13.29], [3.65, 0.0, 14.02], [2.26, 1.4, 15.35], [5.05, 5.91, 15.35], [1.4, 5.05, 15.46], [5.91, 2.26, 15.46], [0.0, 3.65, 16.8], [0.0, 0.0, 17.52], [3.65, 3.65, 17.52], [3.65, 0.0, 18.24], [2.26, 1.4, 19.58], [5.05, 5.91, 19.58], [1.4, 5.05, 19.69], [5.91, 2.26, 19.69], [0.0, 3.65, 21.02], [0.0, 0.0, 21.75], [3.65, 3.65, 21.75], [3.65, 0.0, 22.47], [2.26, 1.4, 23.81], [5.05, 5.91, 23.81], [1.4, 5.05, 23.92], [5.91, 2.26, 23.92], [0.0, 3.65, 25.25], [0.0, 0.0, 25.98], [3.65, 3.65, 25.98], [3.66, 7.3, 26.69], [2.26, 1.4, 28.01], [5.06, 5.9, 28.01], [1.42, 5.07, 28.22], [5.89, 2.22, 28.21], [7.31, 3.64, 29.48], [0.01, 0.0, 30.27], [3.66, 3.65, 30.27], [3.68, 7.29, 30.87], [2.21, 1.44, 32.13], [5.14, 5.83, 32.13], [1.87, 5.5, 50.28], [0.04, 3.67, 50.46], [1.87, 1.85, 50.28], [0.04, 0.02, 50.46], [0.04, 3.68, 47.85], [1.87, 1.85, 47.77], [0.04, 0.02, 47.85], [1.87, 5.5, 47.77], [1.87, 1.85, 45.2], [0.04, 0.03, 45.2], [1.87, 5.51, 45.2], [0.04, 3.68, 45.2], [0.04, 7.32, 42.63], [1.87, 5.49, 42.63], [0.04, 3.66, 42.63], [1.87, 1.84, 42.63], [1.87, 5.48, 40.05], [0.04, 3.65, 40.05], [1.87, 1.82, 40.05], [0.04, 7.3, 40.05], [0.05, 3.66, 37.4], [1.85, 1.84, 37.49], [0.03, 7.32, 37.43], [1.86, 5.47, 37.52], [1.89, 1.76, 34.93], [0.04, 7.28, 34.87], [1.87, 5.43, 35.08], [0.04, 3.63, 34.75], [5.52, 5.5, 50.28], [3.69, 3.67, 50.46], [5.52, 1.85, 50.28], [3.69, 0.02, 50.46], [3.69, 3.68, 47.85], [5.52, 1.85, 47.77], [3.69, 0.02, 47.85], [5.52, 5.5, 47.77], [5.52, 1.85, 45.2], [3.69, 0.03, 45.2], [5.52, 5.51, 45.2], [3.69, 3.68, 45.2], [3.69, 7.32, 42.63], [5.52, 5.49, 42.63], [3.69, 3.66, 42.63], [5.52, 1.84, 42.63], [5.52, 5.48, 40.05], [3.69, 3.65, 40.05], [5.52, 1.82, 40.05], [3.69, 7.3, 40.05], [3.69, 3.66, 37.42], [5.53, 1.84, 37.52], [3.7, 7.31, 37.48], [5.54, 5.47, 37.49], [5.52, 1.77, 35.08], [3.69, 7.28, 35.0], [5.5, 5.45, 34.94], [3.69, 3.62, 34.87]], "largest_force_eV_per_A": 0.046}, "notes_on_the_results": {"warnings": ["BaSe₃'s bare levels, and so the dipole, are those of its partly filled plane, and may be far from a real surface's. So may the line-up, where the crystals hardly bond.", "In r²SCAN's narrower gaps the two crystals' bands overlap, so charge that passes between them may make the offsets too small."]}, "run_times": ["structure search with the learned potential PET-MAD and D3 (104 atoms): 152 s on 16 vCPUs (AMD EPYC).", "r²SCAN+rVV10 potentials and edges of a bulk crystal in our DFT code, 2 runs (4 to 8 atoms): 6 to 8 s each on 16 vCPUs (AMD EPYC).", "HSE06 band edges of a bulk crystal in our DFT code, 2 runs (4 to 8 atoms): 10 to 23 s each on 16 vCPUs (AMD EPYC, Intel Xeon).", "r²SCAN+rVV10 relaxation of a slab in our DFT code, 3 runs (48 to 104 atoms): 38 to 422 s each on 16 vCPUs (AMD EPYC, Intel Xeon).", "r²SCAN+rVV10 single point of a slab in our DFT code (104 atoms): 308 s on 60 vCPUs (Intel Xeon).", "r²SCAN+rVV10 single point of a slab in our DFT code, 2 runs (48 to 56 atoms): 57 to 65 s each on 16 vCPUs (Intel Xeon)."]}